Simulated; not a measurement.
{"material": "amorphous Si₇₉Sc₁₃Al₈ oxynitride with 26% N", "family": "silicate, aluminate and oxynitride glasses", "design": {"Al": 8, "Mg": 0, "Sr": 0, "La": 0, "Y": 0, "Sc": 13, "Ta": 0, "Ti": 0, "nitrogen": 26}, "nominal_atomic_percent": {"Si": 29.51, "Sc": 4.86, "Al": 2.99, "O": 46.36, "N": 16.29}, "method": "One small cell of this glass, which a learned potential quenched from the melt. r²SCAN in the DFT code relaxed the atoms without spin, in a cell whose volume the potential had set, and HSE06 was run on the result. A gap lies between a cell's highest filled and lowest empty levels at Γ, so tail and defect states count. The formation energy is from the elements' crystals and O₂ and N₂ molecules, with no correction. The quench is many orders of magnitude faster than any real melt's, and the glass has no hydrogen or pores, so a deposited film may be denser or lighter. This composition may crystallise, unmix or lose nitrogen when it is really melted.", "check_against_measurements": "None of these values has been checked against measurements.", "atoms_in_the_cell": {"Al": 3, "N": 13, "O": 37, "Sc": 4, "Si": 23}, "shows_crystalline_order": false, "formation_energy_ev_per_atom": -2.472, "r2scan_gap_ev": 3.252, "hse06_gap_ev": 4.481, "relaxation": {"converged": true, "steps": 5, "energy_change_ev": -0.098, "largest_force_left_ev_per_angstrom": 0.055}, "structure_from_the_learned_potential": {"cubic_cell_side_angstrom": 10.129, "positions_angstrom": {"Al": [[0.612, 0.176, 0.504], [6.606, 8.095, 5.639], [8.993, 7.641, 3.485]], "N": [[4.507, 2.035, 9.681], [1.88, 2.511, 5.643], [2.14, 0.384, 3.801], [3.584, 6.886, 0.38], [5.006, 4.378, 4.488], [8.939, 7.155, 1.626], [0.305, 5.929, 9.409], [5.601, 7.126, 8.617], [1.122, 8.499, 0.334], [6.74, 2.206, 5.541], [9.593, 1.433, 4.53], [7.406, 1.738, 8.127], [7.395, 0.688, 3.114]], "O": [[1.28, 6.146, 1.705], [4.901, 7.597, 5.823], [7.575, 7.152, 6.709], [3.631, 5.496, 2.686], [9.911, 1.568, 7.119], [7.072, 9.722, 6.048], [4.972, 9.527, 3.549], [6.691, 8.86, 1.5], [10.085, 8.85, 3.96], [9.512, 3.462, 8.666], [5.424, 0.472, 7.833], [3.427, 9.468, 9.222], [9.702, 3.866, 5.548], [2.889, 4.189, 0.61], [4.296, 1.699, 4.838], [9.452, 1.058, 9.772], [6.424, 6.39, 0.995], [7.233, 8.112, 3.902], [1.996, 4.313, 7.747], [7.817, 5.455, 8.728], [10.044, 0.578, 2.072], [4.326, 3.275, 6.835], [5.147, 3.509, 1.812], [0.158, 6.058, 6.76], [9.218, 6.0, 4.155], [7.933, 7.947, 9.394], [1.704, 5.481, 4.807], [2.018, 1.135, 0.282], [2.919, 2.994, 3.134], [7.994, 3.166, 3.17], [6.77, 1.221, 0.44], [8.718, 4.234, 0.827], [5.11, 4.704, 9.658], [3.37, 9.296, 1.652], [2.498, 6.919, 7.708], [2.584, 1.623, 7.924], [2.936, 7.89, 3.872]], "Sc": [[3.521, 6.274, 4.728], [8.008, 5.02, 2.448], [8.277, 1.738, 1.506], [4.104, 8.071, 7.622]], "Si": [[0.325, 7.015, 0.666], [9.062, 1.93, 8.44], [7.262, 6.916, 8.251], [4.38, 3.524, 0.347], [5.159, 6.293, 9.988], [4.223, 3.985, 3.076], [3.344, 9.304, 3.275], [0.179, 2.369, 5.75], [2.845, 8.49, 0.374], [9.109, 4.794, 9.448], [1.297, 5.827, 7.92], [6.687, 0.954, 6.772], [2.756, 5.672, 1.302], [3.146, 1.047, 9.306], [0.171, 5.369, 5.277], [2.719, 3.007, 7.07], [0.366, 0.24, 3.635], [6.047, 1.373, 9.159], [7.51, 7.668, 0.813], [2.763, 1.883, 4.327], [6.508, 9.437, 3.025], [5.172, 2.985, 5.431], [7.867, 1.846, 4.222]]}}, "structure_relaxed_by_dft": {"cubic_cell_side_angstrom": 10.129, "positions_angstrom": {"Al": [[0.598, 0.187, 0.485], [6.609, 8.103, 5.65], [9.015, 7.633, 3.491]], "N": [[4.505, 2.045, 9.67], [1.887, 2.522, 5.631], [2.144, 0.398, 3.769], [3.575, 6.888, 0.371], [5.047, 4.372, 4.478], [8.943, 7.158, 1.627], [0.303, 5.931, 9.411], [5.605, 7.144, 8.604], [1.121, 8.51, 0.336], [6.745, 2.194, 5.552], [9.595, 1.434, 4.524], [7.406, 1.74, 8.134], [7.385, 0.674, 3.143]], "O": [[1.287, 6.166, 1.714], [4.9, 7.623, 5.847], [7.586, 7.159, 6.71], [3.637, 5.498, 2.691], [9.909, 1.588, 7.119], [7.09, 9.727, 6.046], [4.972, 9.497, 3.56], [6.698, 8.859, 1.506], [10.09, 8.854, 3.946], [9.508, 3.472, 8.693], [5.43, 0.474, 7.821], [3.416, 9.471, 9.215], [9.706, 3.863, 5.557], [2.89, 4.197, 0.615], [4.305, 1.702, 4.847], [9.428, 1.06, 9.769], [6.424, 6.388, 0.98], [7.238, 8.092, 3.912], [1.994, 4.314, 7.739], [7.808, 5.458, 8.733], [10.035, 0.56, 2.058], [4.328, 3.298, 6.824], [5.149, 3.519, 1.799], [0.152, 6.053, 6.765], [9.233, 5.984, 4.148], [7.938, 7.947, 9.394], [1.719, 5.458, 4.833], [2.011, 1.144, 0.285], [2.949, 2.997, 3.135], [7.972, 3.143, 3.176], [6.738, 1.175, 0.438], [8.679, 4.268, 0.835], [5.109, 4.713, 9.645], [3.384, 9.29, 1.651], [2.493, 6.904, 7.694], [2.58, 1.629, 7.921], [2.898, 7.906, 3.881]], "Sc": [[3.497, 6.3, 4.736], [8.003, 4.969, 2.481], [8.238, 1.667, 1.506], [4.093, 8.06, 7.613]], "Si": [[0.328, 7.021, 0.663], [9.062, 1.944, 8.441], [7.269, 6.921, 8.244], [4.38, 3.532, 0.34], [5.15, 6.304, 9.965], [4.245, 3.99, 3.077], [3.341, 9.301, 3.272], [0.194, 2.368, 5.742], [2.843, 8.495, 0.37], [9.101, 4.809, 9.455], [1.292, 5.825, 7.918], [6.705, 0.946, 6.78], [2.758, 5.677, 1.311], [3.141, 1.055, 9.313], [0.183, 5.357, 5.291], [2.722, 3.011, 7.06], [0.37, 0.241, 3.621], [6.045, 1.376, 9.149], [7.511, 7.66, 0.808], [2.778, 1.888, 4.324], [6.504, 9.417, 3.03], [5.191, 2.984, 5.433], [7.865, 1.839, 4.241]]}}, "run_times": ["a learned potential's quench at 7 K/ps in LAMMPS, 4 melts to a run, 4 runs (399 to 404 atoms): 3,518 to 4,807 s each on 4 vCPUs (AMD EPYC).", "a learned potential's quench of 6 small cells in LAMMPS (80 atoms): 200 s on 4 vCPUs (AMD EPYC).", "r²SCAN relaxation, 6 runs (78 to 83 atoms): 14 to 68 s each on 16 vCPUs (AMD EPYC, Intel Xeon).", "r²SCAN single point, 6 runs (78 to 83 atoms): 6 to 7 s each on 16 vCPUs (AMD EPYC, Intel Xeon).", "HSE06 single point, 6 runs (78 to 83 atoms): 12 to 26 s each on 16 vCPUs (AMD EPYC, Intel Xeon)."]}